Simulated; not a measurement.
{"property": "segregation of a dopant, solute or vacancy to a planar fault", "host": "BAs", "host_structure": "zinc-blende", "fault": "coherent twin boundary on (1 1 1)", "guest": "P on a site of As, neutral", "series": ["Guests on sites of As at the coherent twin boundary on (1 1 1) in zinc-blende BAs"], "definition": "A segregation energy is that of the cell with the guest at a site, less that with it at the reference, 7.3 Å from the fault's middle. A negative one means that the fault binds the guest. The twin is a rotated one, which keeps the crystal's polarity. The record is for this charge alone, which needn't be the stable one.", "method": "r²SCAN in VASP 6.6.1, with plane waves and PAW, in a fixed periodic cell of 288 sites, in which the faults lie 17 Å apart and the guest 11.7 Å from its images. The learned potential PET-MAD, which knows no charge, relaxed 24 starts, with the guest or its neighbours pushed off each site. r²SCAN relaxed every atom, from each ideal site, shaken and without symmetry. It took the PAW files As, B and P, and our own optimiser moved the atoms. Any Bader charges are critic2's, on VASP's grid, and any moments are within the PAW spheres. The plane waves had a cutoff of 400 eV, with Gaussian smearing of 0.01 eV, and energies are taken to zero width. The k-mesh was 2×2×1, shifted off Γ. Each final structure was run with and without spin, unless it had closed shells and a gap of over 0.4 eV, and the lower state kept. HSE06 and PBEsol repeated the main sites as single points on r²SCAN's structures, at 400 and 400 eV. The structures were scaled by 0.998 for PBEsol, which brings the pure host to that functional's own volume. HSE06 began from r²SCAN's spin, at the one k-point (¼, ¼, ¼) and with a coarser grid for the orbitals, and its energies add r²SCAN's change from those to its own mesh and grid. There is no spin–orbit coupling, and no vibration or temperature. Neighbours are listed out to 2.53 Å, or to 1.22 times the nearest one's distance if that is more. The clean fault's and the perfect crystal's values are from smaller cells, with their own meshes and cutoffs.", "known_errors": "No segregation energy has been checked against a measurement. Wider or longer cells moved ten guests' energies by 0.003 eV (3%) on average, and at most by 0.019. A search with about three times the starts, and harder shakes, changed one of 32 cases drawn at random by over 0.01 eV: an interstitial H, by 0.08. None of those guests had a lone pair. Any checks and tests that are quoted were made in another program, our DFT code, on like cells. On 33 cases in semiconductors, the two programs' segregation energies differed on average by 0.005 eV (2%) in r²SCAN and 0.004 (2%) in HSE06, and at most by 0.04 of 1.5 eV.", "segregation_energy_on_the_site_nearest_the_fault's_middle_eV": {"r2SCAN": 0.038, "HSE06": 0.035, "PBEsol": 0.035}, "agreement": "The methods agree on the sign. They span 0.003, or 8% of their mean size.", "lowest_site_near_the_fault": {"height_ang": 3.81, "segregation_energy_eV": {"r2SCAN": -0.002, "HSE06": -0.001, "PBEsol": -0.001}}, "sites": [{"height_ang": 1.05, "segregation_energy_eV": {"r2SCAN": 0.038, "HSE06": 0.035, "PBEsol": 0.035}, "r2SCAN": {"without_the_guest": {"stacking": "hexagonal", "neighbours_ang": "3 B at 2.074, 1 B at 2.094"}, "neighbours_ang": "3 B at 1.992, 1 B at 2.015", "move_off_the_site_ang": 0.0, "bader_charge_e": -0.6, "gap_on_a_mesh_that_misses_the_band_edges_eV": 1.73}}, {"height_ang": -1.74, "segregation_energy_eV": {"r2SCAN": 0.001, "HSE06": 0.001, "PBEsol": 0.0}, "r2SCAN": {"without_the_guest": {"stacking": "cubic", "neighbours_ang": "4 B at 2.073"}, "neighbours_ang": "4 B at 1.990", "move_off_the_site_ang": 0.0, "bader_charge_e": -0.6, "gap_on_a_mesh_that_misses_the_band_edges_eV": 1.73}}, {"height_ang": 3.81, "segregation_energy_eV": {"r2SCAN": -0.002, "HSE06": -0.001, "PBEsol": -0.001}, "r2SCAN": {"without_the_guest": {"stacking": "cubic", "neighbours_ang": "4 B at 2.071"}, "neighbours_ang": "4 B at 1.991", "move_off_the_site_ang": 0.0, "bader_charge_e": -0.6, "gap_on_a_mesh_that_misses_the_band_edges_eV": 1.73}}, {"height_ang": -4.5, "segregation_energy_eV": {"r2SCAN": 0.0}, "r2SCAN": {"without_the_guest": {"stacking": "cubic", "neighbours_ang": "4 B at 2.073"}, "neighbours_ang": "4 B at 1.992", "move_off_the_site_ang": 0.0, "bader_charge_e": -0.5, "gap_on_a_mesh_that_misses_the_band_edges_eV": 1.73}}, {"height_ang": 6.57, "segregation_energy_eV": {"r2SCAN": 0.0}, "r2SCAN": {"without_the_guest": {"stacking": "cubic", "neighbours_ang": "4 B at 2.073"}, "neighbours_ang": "4 B at 1.992", "move_off_the_site_ang": 0.0, "bader_charge_e": -0.5, "gap_on_a_mesh_that_misses_the_band_edges_eV": 1.73}}, {"height_ang": -7.26, "role": "the reference", "stands_at_eV": 0.0, "r2SCAN": {"without_the_guest": {"stacking": "cubic", "neighbours_ang": "4 B at 2.073"}, "neighbours_ang": "4 B at 1.992", "move_off_the_site_ang": 0.0, "bader_charge_e": -0.6, "gap_on_a_mesh_that_misses_the_band_edges_eV": 1.73}}], "change_in_the_fault's_energy_for_each_percent_of_those_sites_mJ_per_m2": {"about": "It's an estimate for dilute guests spread at random, with no segregation. One part sums the energies on the 4 atomic planes of As nearest the fault, and is uncertain by about 0.3, from the reference alone. The other is from the fault's own stress, as each per cent changes the lattice by −0.054%, taken as alike along all axes.", "r2SCAN": 0.0, "its_parts": {"from_the_sites": 0.6, "from_the_lattice": -0.6}}, "relaxation_volume_at_the_reference_from_the_cell's_pressure_r2SCAN_ang3": -4.5, "clean_fault_r2SCAN": {"energy_mJ_per_m2": 15.7, "expansion_along_the_normal_ang": 0.021, "volume_for_each_site_ang3": 13.73}, "perfect_crystal_r2SCAN": {"space_group": "F-43m (216)", "unstrained_cell_to_which_the_indices_refer": {"a_ang": 4.787, "b_ang": 4.787, "c_ang": 4.787, "alpha": 90.0, "beta": 90.0, "gamma": 90.0}, "bulk_modulus_at_fixed_shape_and_sites_GPa": 142, "unstrained_gap_on_its_own_denser_mesh_eV": 1.4}, "structures_r2SCAN": {"about": "The atoms are those nearest the guest, in Å from it, with z along the fault's normal.", "cell_ang": [[10.154, -5.862, 0.0], [0.0, 11.725, 0.0], [0.0, 0.0, 33.204]], "at_a_height_of_1.05_ang": ["P 0.000 0.000 0.000", "B 1.626 0.939 0.667", "B -1.626 0.939 0.667", "B 0.000 -1.878 0.667", "B 0.000 0.000 -2.015", "As 1.681 0.971 2.748", "As -1.681 0.970 2.748", "As 0.000 -1.941 2.748", "As 1.679 2.918 -0.006", "As 3.366 -0.005 -0.006", "As -1.687 -2.913 -0.006", "As 1.687 -2.913 -0.006", "As -3.366 -0.005 -0.006", "As -1.679 2.918 -0.006", "As 1.686 0.973 -2.771", "As 0.000 -1.947 -2.771", "As -1.686 0.973 -2.771"], "at_the_reference": ["P 0.000 0.000 0.000", "B 0.000 0.001 -1.990", "B -1.626 -0.939 0.664", "B 1.627 -0.939 0.664", "B 0.000 1.878 0.664", "As 1.685 0.974 -2.744", "As 0.000 -1.945 -2.744", "As -1.685 0.974 -2.744", "As -1.680 -0.970 2.750", "As 1.680 -0.970 2.749", "As 0.000 1.940 2.749", "As 1.686 2.914 -0.002", "As 3.367 0.004 -0.001", "As -1.680 -2.918 -0.002", "As 1.681 -2.918 -0.002", "As -3.367 0.004 -0.002", "As -1.687 2.914 -0.002"]}, "run_times": ["r²SCAN relaxation of the perfect crystal, in VASP (2 atoms): 78 s on 16 vCPUs (AMD EPYC).", "r²SCAN relaxation of a fault, with single points of it and of the perfect crystal, in VASP (24 atoms): 210 s on 32 vCPUs (AMD EPYC).", "a search of a guest's sites and forms on the learned potential PET-MAD (288 atoms): 117 s on 16 vCPUs (Intel Xeon).", "r²SCAN runs of the wide cell without a guest, in VASP, 2 runs (288 atoms): 1,143 to 4,587 s each on 32 vCPUs (AMD EPYC, Intel Xeon).", "r²SCAN relaxation and single point of a guest at one site, in VASP, 6 runs (288 atoms): 2,766 to 5,013 s each on 32 vCPUs (AMD EPYC, Intel Xeon).", "HSE06 single points on r²SCAN's structures, in VASP, 4 runs (288 atoms): 4,842 to 6,437 s each on 32 vCPUs (AMD EPYC).", "PBEsol search for the perfect crystal's volume, in VASP (2 atoms): 12 s on 16 vCPUs (AMD EPYC).", "PBEsol single points on r²SCAN's structures, in VASP, 4 runs (288 atoms): 489 to 649 s each on 32 vCPUs (AMD EPYC)."]}